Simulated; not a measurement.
{"series": "Adsorption of CH2 on bare oxides", "what_changes": "the oxide", "about": "These values are gathered from the members' own records, and the series may have further members that aren't given here. A pair of members is compared in the methods that have both. The methods disagree on it if two put it in opposite orders, each by more than any stated margin, and it's otherwise too close to tell if one is within that margin. Signs are counted likewise. A percentage is null where the mean size is within the margin. Agreement between methods doesn't show that they're right.", "quantities": [{"quantity": "adsorption energy, in eV", "methods_and_checks": ["Plane-wave PAW DFT, with one adsorbate in a periodic slab's cell. A learned potential proposed the poses, r²SCAN+rVV10 relaxed the best, and the other functionals took its lowest structure, which they relaxed again on metals and left as it was elsewhere, so another form may be lower in them. Each value is for the lowest structure found in which the adsorbate stays whole, counted from the clean slab and the free adsorbate, and is negative for binding. A member that reacted in every start, or in effect in its lowest structure, is missing. Reactions weren't searched for and no barrier was calculated, so a member with no remark on a lower product may be only metastable too. Members can also differ in their cell, as each one's coverage shows, and unlike surfaces in their slab's thickness and in how fully they're ended."], "members": [{"member": "bare α-Al₂O₃(0001)", "note": "0.7 per nm²; C bonded to the surface's Al at 1.92 Å; its class is unchecked against measurements", "r²SCAN+rVV10": -2.79, "rev-vdW-DF2": -3.05, "RPBE-D3": -2.88, "HSE06-D3": -2.95, "ωB97M-V": -3.05}, {"member": "bare anatase TiO₂(101)", "note": "0.9 per nm²; C bonded to the surface's Ti at 2.09 Å; its class is unchecked against measurements", "r²SCAN+rVV10": -2.93, "rev-vdW-DF2": -3.15, "RPBE-D3": -2.91, "HSE06-D3": -3.19, "ωB97M-V": -3.17}, {"member": "bare monoclinic ZrO₂(-111)", "note": "0.8 per nm²; C bonded to the surface's Zr at 2.23 Å; its class is unchecked against measurements", "r²SCAN+rVV10": -2.96, "rev-vdW-DF2": -3.17, "RPBE-D3": -2.92, "HSE06-D3": -3.23, "ωB97M-V": -3.24}, {"member": "bare monoclinic HfO₂(-111)", "note": "0.8 per nm²; C bonded to the surface's Hf at 2.30 Å, with 1 Hf–O bond of the slab opened; its class is unchecked against measurements", "r²SCAN+rVV10": -3.01, "rev-vdW-DF2": -3.17, "RPBE-D3": -2.99, "HSE06-D3": -3.26, "ωB97M-V": -3.25}], "agreement": {"margin": 0.05, "all methods": {"on_each_member's_sign": {"agree": 4, "disagree": 0}, "on_each_pair's_order": {"agree": 1, "disagree": 0, "too_close_to_tell": 5}}, "rev-vdW-DF2 against r²SCAN+rVV10": {"on_each_member's_sign": {"agree": 4, "disagree": 0}, "on_each_pair's_order": {"agree": 3, "disagree": 0, "too_close_to_tell": 3}, "mean_difference": -0.212, "mean_absolute_difference_as_percent_of_the_mean_size": 7.3, "mean_absolute_difference_in_changes_between_members_as_percent_of_their_mean_size": 44.9}, "RPBE-D3 against r²SCAN+rVV10": {"on_each_member's_sign": {"agree": 4, "disagree": 0}, "on_each_pair's_order": {"agree": 2, "disagree": 0, "too_close_to_tell": 4}, "mean_difference": -0.0025, "mean_absolute_difference_as_percent_of_the_mean_size": 1.5, "mean_absolute_difference_in_changes_between_members_as_percent_of_their_mean_size": 56.5}, "HSE06-D3 against r²SCAN+rVV10": {"on_each_member's_sign": {"agree": 4, "disagree": 0}, "on_each_pair's_order": {"agree": 4, "disagree": 0, "too_close_to_tell": 2}, "mean_difference": -0.235, "mean_absolute_difference_as_percent_of_the_mean_size": 8.0, "mean_absolute_difference_in_changes_between_members_as_percent_of_their_mean_size": 49.3}, "ωB97M-V against r²SCAN+rVV10": {"on_each_member's_sign": {"agree": 4, "disagree": 0}, "on_each_pair's_order": {"agree": 4, "disagree": 0, "too_close_to_tell": 2}, "mean_difference": -0.255, "mean_absolute_difference_as_percent_of_the_mean_size": 8.7, "mean_absolute_difference_in_changes_between_members_as_percent_of_their_mean_size": 20.3}}}]}